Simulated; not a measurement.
{"formula": "Bi2RuO6", "space_group": "C2/m", "property": "infrared spectrum", "method": {"name": "r²SCAN, from the harmonic vibrations at Γ and the Born charges, with those charges from Berry phases, and with the electronic permittivity in PBEsol+U (U = 3.5 eV on Ru)", "program": "dft", "known_error": "In our tests of r²SCAN on 200 measured infrared and Raman lines of 41 crystals, half of the frequencies were within 1.6% and nine in ten within 7%, soft ones worst, but no intensity was compared with a measurement; none of those tests was on a magnet."}, "notes": ["By symmetry, the optical modes are 18Ag + 9Bg, seen in Raman spectra alone; and 8Au + 16Bu, seen in infrared spectra alone.", "Only a few kinds of bond are examined in naming a mode's motion, so it may also stretch others.", "The magnetic order has less symmetry than the atoms, and the modes are averaged over its domains, so any splitting that it causes is left out.", "The lines are at their harmonic, transverse frequencies. Stability away from Γ wasn't calculated. Intensities are areas, averaged over directions and for a mole of the formula as it's written. A relative one has the largest as 100, and is null where symmetry forbids the line. Brackets give the direction of the field that is absorbed. Only the main shares of the kinetic energy are given.", "The values leave out spin–orbit coupling.", "The remaining notes are on the crystal's structure and ground state.", "The magnetic orders were compared without spin–orbit coupling, which is strong on Ru, and can change which is lowest.", "r²SCAN can choose the wrong magnetic order, or give one to a crystal that really has none."], "caution": "Some of these results are doubtful; see the notes after them.", "structure": {"cell": {"a": 15.846, "b": 3.809, "c": 8.064, "beta": 102}, "sites": [["Bi", "4i", 0.1629, 0, 0.0712], ["Bi", "4i", 0.177, 0, 0.6068], ["Ru", "4i", 0.4977, 0, 0.2951], ["O", "4i", 0.0045, 0, 0.7016], ["O", "4i", 0.2312, 0, 0.3635], ["O", "4i", 0.2549, 0, 0.8826], ["O", "4i", 0.3887, 0, 0.1693], ["O", "4i", 0.4258, 0, 0.8363], ["O", "4i", 0.4222, 0, 0.4894]], "relaxed_in": "r²SCAN", "starting_structure": "a guess, made by putting other elements into another crystal's structure, and relaxing or resizing it with learned potentials"}, "values": {"infrared_active_lines": 24, "strongest_line_cm-1": 587, "its_intensity_km_per_mol": 4464, "total_intensity_km_per_mol": 17614, "highest_polar_longitudinal_frequency_cm-1": 823, "lines": [{"frequency_cm-1": 46, "symmetry": "Bu (⊥ b)", "relative_intensity": 3, "raman_active": false, "kinetic_energy": "Bi 44%, Ru 32%, O 24%"}, {"frequency_cm-1": 52, "symmetry": "Bg", "relative_intensity": null, "raman_active": true, "kinetic_energy": "Bi 100%"}, {"frequency_cm-1": 54, "symmetry": "Au (∥ b)", "relative_intensity": 0, "raman_active": false, "kinetic_energy": "Bi 99%"}, {"frequency_cm-1": 63, "symmetry": "Ag", "relative_intensity": null, "raman_active": true, "kinetic_energy": "Bi 98%"}, {"frequency_cm-1": 64, "symmetry": "Bg", "relative_intensity": null, "raman_active": true, "kinetic_energy": "Bi 99%"}, {"frequency_cm-1": 71, "symmetry": "Au (∥ b)", "relative_intensity": 8, "raman_active": false, "kinetic_energy": "Ru 44%, Bi 31%, O 25%"}, {"frequency_cm-1": 75, "symmetry": "Ag", "relative_intensity": null, "raman_active": true, "kinetic_energy": "Bi 97%"}, {"frequency_cm-1": 79, "symmetry": "Bu (⊥ b)", "relative_intensity": 4, "raman_active": false, "kinetic_energy": "Bi 82%"}, {"frequency_cm-1": 97, "symmetry": "Ag", "relative_intensity": null, "raman_active": true, "kinetic_energy": "O 65%, Ru 33%"}, {"frequency_cm-1": 98, "symmetry": "Bu (⊥ b)", "relative_intensity": 9, "raman_active": false, "kinetic_energy": "Ru 34%, O 33%, Bi 33%"}, {"frequency_cm-1": 120, "symmetry": "Bg", "relative_intensity": null, "raman_active": true, "kinetic_energy": "Ru 75%, O 24%"}, {"frequency_cm-1": 123, "symmetry": "Ag", "relative_intensity": null, "raman_active": true, "kinetic_energy": "O 40%, Ru 34%, Bi 26%"}, {"frequency_cm-1": 136, "symmetry": "Bu (⊥ b)", "relative_intensity": 4, "raman_active": false, "kinetic_energy": "Bi 80%, O 17%"}, {"frequency_cm-1": 148, "symmetry": "Ag", "relative_intensity": null, "raman_active": true, "kinetic_energy": "Bi 87%"}, {"frequency_cm-1": 163, "symmetry": "Ag", "relative_intensity": null, "raman_active": true, "kinetic_energy": "Bi 84%"}, {"frequency_cm-1": 185, "symmetry": "Bu (⊥ b)", "relative_intensity": 9, "raman_active": false, "kinetic_energy": "O 87%"}, {"frequency_cm-1": 212, "symmetry": "Ag", "relative_intensity": null, "raman_active": true, "kinetic_energy": "Ru 50%, O 49%"}, {"frequency_cm-1": 230, "symmetry": "Bu (⊥ b)", "relative_intensity": 20, "raman_active": false, "kinetic_energy": "O 94%"}, {"frequency_cm-1": 231, "symmetry": "Au (∥ b)", "relative_intensity": 68, "raman_active": false, "kinetic_energy": "O 80%, Ru 19%"}, {"frequency_cm-1": 267, "symmetry": "Ag", "relative_intensity": null, "raman_active": true, "kinetic_energy": "O 98%"}, {"frequency_cm-1": 269, "symmetry": "Bg", "relative_intensity": null, "raman_active": true, "kinetic_energy": "O 93%"}, {"frequency_cm-1": 273, "symmetry": "Au (∥ b)", "relative_intensity": 4, "raman_active": false, "kinetic_energy": "O 96%"}, {"frequency_cm-1": 279, "symmetry": "Bu (⊥ b)", "relative_intensity": 2, "raman_active": false, "kinetic_energy": "O 97%"}, {"frequency_cm-1": 281, "symmetry": "Bg", "relative_intensity": null, "raman_active": true, "kinetic_energy": "O 99%"}, {"frequency_cm-1": 286, "symmetry": "Bu (⊥ b)", "relative_intensity": 20, "raman_active": false, "kinetic_energy": "O 93%"}, {"frequency_cm-1": 306, "symmetry": "Ag", "relative_intensity": null, "raman_active": true, "kinetic_energy": "O 97%"}, {"frequency_cm-1": 319, "symmetry": "Au (∥ b)", "relative_intensity": 0, "raman_active": false, "kinetic_energy": "O 99%"}, {"frequency_cm-1": 341, "symmetry": "Bg", "relative_intensity": null, "raman_active": true, "kinetic_energy": "O 88%"}, {"frequency_cm-1": 347, "symmetry": "Ag", "relative_intensity": null, "raman_active": true, "kinetic_energy": "O 84%"}, {"frequency_cm-1": 348, "symmetry": "Bu (⊥ b)", "relative_intensity": 0, "raman_active": false, "kinetic_energy": "O 97%"}, {"frequency_cm-1": 375, "symmetry": "Au (∥ b)", "relative_intensity": 31, "raman_active": false, "kinetic_energy": "O 87%"}, {"frequency_cm-1": 383, "symmetry": "Bg", "relative_intensity": null, "raman_active": true, "kinetic_energy": "O 98%"}, {"frequency_cm-1": 383, "symmetry": "Bu (⊥ b)", "relative_intensity": 5, "raman_active": false, "kinetic_energy": "O 80%, Ru 20%"}, {"frequency_cm-1": 388, "symmetry": "Ag", "relative_intensity": null, "raman_active": true, "kinetic_energy": "O 98%"}, {"frequency_cm-1": 389, "symmetry": "Au (∥ b)", "relative_intensity": 16, "raman_active": false, "kinetic_energy": "O 97%"}, {"frequency_cm-1": 391, "symmetry": "Bu (⊥ b)", "relative_intensity": 6, "raman_active": false, "kinetic_energy": "O 81%, Ru 18%"}, {"frequency_cm-1": 402, "symmetry": "Ag", "relative_intensity": null, "raman_active": true, "kinetic_energy": "O 76%, Ru 24%"}, {"frequency_cm-1": 413, "symmetry": "Bu (⊥ b)", "relative_intensity": 25, "raman_active": false, "kinetic_energy": "O 93%"}, {"frequency_cm-1": 426, "symmetry": "Ag", "relative_intensity": null, "raman_active": true, "kinetic_energy": "O 99%"}, {"frequency_cm-1": 438, "symmetry": "Ag", "relative_intensity": null, "raman_active": true, "kinetic_energy": "O 96%"}, {"frequency_cm-1": 439, "symmetry": "Bg", "relative_intensity": null, "raman_active": true, "kinetic_energy": "O 100%"}, {"frequency_cm-1": 442, "symmetry": "Bu (⊥ b)", "relative_intensity": 12, "raman_active": false, "kinetic_energy": "O 95%"}, {"frequency_cm-1": 469, "symmetry": "Ag", "relative_intensity": null, "raman_active": true, "kinetic_energy": "O 99%"}, {"frequency_cm-1": 572, "symmetry": "Bg", "relative_intensity": null, "raman_active": true, "kinetic_energy": "O 98%", "motion": "stretches Ru–O"}, {"frequency_cm-1": 587, "symmetry": "Au (∥ b)", "relative_intensity": 100, "raman_active": false, "kinetic_energy": "O 98%", "motion": "stretches Ru–O"}, {"frequency_cm-1": 607, "symmetry": "Bu (⊥ b)", "relative_intensity": 21, "raman_active": false, "kinetic_energy": "O 87%", "motion": "stretches Ru–O"}, {"frequency_cm-1": 624, "symmetry": "Ag", "relative_intensity": null, "raman_active": true, "kinetic_energy": "O 96%", "motion": "stretches Ru–O"}, {"frequency_cm-1": 690, "symmetry": "Ag", "relative_intensity": null, "raman_active": true, "kinetic_energy": "O 87%", "motion": "stretches Ru–O"}, {"frequency_cm-1": 710, "symmetry": "Bu (⊥ b)", "relative_intensity": 7, "raman_active": false, "kinetic_energy": "O 95%", "motion": "stretches Ru–O"}, {"frequency_cm-1": 793, "symmetry": "Bu (⊥ b)", "relative_intensity": 22, "raman_active": false, "kinetic_energy": "O 86%", "motion": "stretches Ru–O"}, {"frequency_cm-1": 795, "symmetry": "Ag", "relative_intensity": null, "raman_active": true, "kinetic_energy": "O 90%", "motion": "stretches Ru–O"}]}, "ground_state": {"method": "r²SCAN", "program": "dft", "energy_above_hull_meV_per_atom": 0, "magnetic_order": "antiferromagnetic"}, "notes_on_the_results": {"notes": ["HSE06 gave no electronic permittivity. The response to a field didn't converge with the k-points of our usual mesh, and no finer one was run. So PBEsol stood in for HSE06, with a U of 3.5 eV on Ru. In our tests PBEsol+U's value was 8 to 34% above HSE06's in seven magnets, and 81% in one with a narrow gap, so it doesn't compare well with another crystal's in HSE06.", "The Born charges, as means over directions and each element's atoms, are 5.18 for Bi, 7.96 for Ru and −3.05 for O. A line's dipole needn't follow from the mean Born charges, since their principal values run from 5.51 to 12.76 for Ru and from −9.96 to −0.46 for O.", "The polar mode at 46 cm⁻¹ is so soft that it would need more k-points than we allow.", "The remaining notes are on the crystal's structure and ground state.", "The ground state's band edges weren't searched for again with spin–orbit coupling, so its gap with that may be too wide.", "Without a U, the gap in r²SCAN of a compound with moments on an open d shell can be several times too narrow."]}, "run_times": {"this_property": ["r²SCAN finite-difference Γ-point phonons with their ground state (36 atoms, 100 k-points, spin-polarised): 2.8 h on 16 vCPUs (AMD EPYC).", "r²SCAN single point with Berry-phase polarisation, 55 runs (36 atoms, 5×5×5 k-mesh, spin-polarised): 6.1 to 15 min each on 16 vCPUs, summing to 8.9 h.", "HSE06 single point (36 atoms, 3×3×3 k-mesh, spin-polarised): 15 min on 16 vCPUs (AMD EPYC).", "HSE06 DFPT permittivity and Born charges with their ground state (36 atoms, 3×3×3 k-mesh, spin-polarised): 2.0 h on 32 vCPUs (AMD EPYC).", "PBEsol+U single point, 3 runs (36 atoms, spin-polarised): from 15 s (3×3×3 k-mesh) to 45 s (100 k-points) on 16 vCPUs, summing to 83 s.", "PBEsol+U search for the lowest filling of the orbitals (36 atoms, 8 k-points, spin-polarised, light settings): 18 s on 4 vCPUs (Intel Xeon).", "PBEsol+U single point with band energies, 4 runs (36 atoms, 100 k-points, spin-polarised): from 60 s (bands at 15 k-points) to 2.5 min (bands at 177 k-points) on 16 vCPUs (AMD EPYC), summing to 6.6 min.", "PBEsol+U DFPT permittivity and Born charges with their ground state (36 atoms, 100 k-points, spin-polarised): 2.4 h on 32 vCPUs (Intel Xeon).", "Together these used 337 vCPU-hours."]}}